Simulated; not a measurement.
{"film": "amorphous In–Ga–Zn oxide (In:Ga:Zn = 2:2:1)", "defect": "one added F", "series": "Added F atoms in amorphous In–Ga–Zn oxide (In:Ga:Zn = 2:2:1), from site to site", "method": "Plane-wave PAW DFT in our DFT code, at the one k-point (¼, ¼, ¼) and at the film's own fixed lattice. r²SCAN found the structures, with the middle of a smooth cutoff at 330 eV in the searches and then at 540 eV. HSE06, DD-PBE0 and HISS are single points at those structures, at 510 eV. DD-PBE0 has 1/ε∞ = 0.278 of exact exchange, by the film's calculated ε∞, and HISS is a double range-separated hybrid. An even number of electrons was relaxed without spin, and then tested for a lower magnetic state in r²SCAN, but not in the hybrids. \"HSE06, relaxed\" is no single point, but has each structure converged again in HSE06. At each charge DFT relaxed starting structures about the site. Where a first round of those gave a form of the wanted sort, with an even number of electrons, a learned potential proposed more. The lowest form of that sort was taken, which needn't be the lowest in the cell. Where hops were searched, it then settled, step by step, into any lower minimum that it reaches with its charge kept, either over less than 0.2 eV or, if that minimum is no hop away, by a way no higher than its lowest hop. The film wasn't annealed about it. Only the ion F⁻ was searched, between the film's atoms or in the place of an O that it pushes out. The first starts lay within about 3.5 Å of the chosen O, and were followed wherever they relaxed to. A hop moves the defect by over 1.5 Å, or changes which anions are bonded to each other. It keeps its charge all the way, and in r²SCAN has a barrier back of at least 0.15 eV. Ways on which the charge leaves for a band weren't aimed at, and don't count. A move of under 2.5 Å counts only if the ion both loses a metal and gains one. Changing places with an O was hardly searched. A hop may only cross the void that it's in, and leaving that can take several times as much, so the lowest doesn't show how mobile it is. A hop's barrier is r²SCAN's highest saddle over the start, with no zero-point energy or correction for images. Where it has several, those within 0.1 eV of that one were tested too, and some lower ones, as where its prefactor is large. Its rate adds the waiting time over any of them that lengthens the wait by a quarter or more in some method. An untested one may still be the slowest. A rate is along that one way, and counts no time in any minimum but the start. A hop's end may fall further. A single hop may be undone, so these aren't the activation energies of diffusion. Climbing-image nudged elastic bands (NEBs) ran towards the likeliest neighbouring minima. A saddle was sought at each hump, and any that converged was relaxed down both sides, until saddles, or NEBs with no hump, joined the two ends, or a few rounds had run. The lowest hops found are given, with each sort of end in turn. Rates are from harmonic transition-state theory with quantum modes and no thermal expansion, times Skodje and Truhlar's tunnelling factor for a parabolic barrier. A prefactor is one saddle's rate divided by exp(−barrier/kT), so it includes the zero-point energy, which the barrier leaves out. Every method's rate has r²SCAN's prefactor, in which any other mode within 15 cm⁻¹ of zero counts as 15. The modes are the whole cell's, at the lower cutoff. Structures and charges are r²SCAN's. A way that was still unjoined after a few rounds of NEBs was dropped, unless those put it under every joined hop, in which case more were run. In, Ga and Zn count as bonded to O, F or N within 2.65, 2.35 and 2.5 Å, and to Cl within 0.35 more. Two anions are bonded within 2.1 Å, or 2.3 with Cl. A metal's count of O leaves out an added O₂. Its bond to O is broken or made if it passes that length by 0.15 Å on both sides.", "film's_making": "The film is modelled by 8 cubic, periodic and stoichiometric cells of 168 atoms, with no surface and no hydrogen of their own. A learned potential cooled each from a melt, at 10 K/ps from 1,900 to 700 K, at no pressure. r²SCAN relaxed the cells to zero pressure, though a cube keeps a shear stress of about 1 GPa, and aged them: it put a vacancy (neutral, and +2) or a proton at each O, or a hydride beside each metal atom, relaxed, undid that and relaxed again, and kept any form that was over 0.04 eV lower with no O–O or metal–metal bond. A wider search can still find lower ones. A sputtered or ALD film isn't made so, and its structure may differ.", "known_errors": "At 14 sites of seven such defects in two compositions, r²SCAN's search was repeated with about twice the starts and paths. Two, of F and Cl in an O's place, found lower starts and hadn't ended. Of the others' 14 lowest barriers, eight stayed within 0.05 eV, and six fell, by 3 to 23%, so a lower hop is often missed. Converged again in cells four times as large, in r²SCAN at the lower cutoff, 13 barriers moved by 0.06 eV (root mean square; 4% of their mean), and one of them by about 20%. Another, which moves 26 atoms, didn't converge there. At the same structures, 94 r²SCAN barriers, none of them O₂'s, differed in VASP by 0.05 eV (root mean square; 4% of their mean), and the oxide ion's by 9%. Against the RPA at the same structures, 131 barriers of F, Cl, N₂ and the oxide ion differed by 8% in r²SCAN, 4% in HSE06, 5% in DD-PBE0 and 14% in HISS (root mean squares, over their mean of 1.3 eV). These defects' prefactors weren't tested, and nor was the harmonic approximation.", "lab_check": "We know of no measured barrier or rate that is surely this defect's, so these values are unchecked.", "cell": {"atoms": "In28 Ga28 Zn14 O98", "side_Å": 12.84, "film's_density_g/cm³": 5.88}, "site": "cell 3, site 80, an O that was chosen at random, apart from its cell's others", "charges": [{"charge": "−1", "start": {"it_is": "a fluoride ion", "its_anions": [{"atom": "F", "its_metals_(and_how_many_O_each_has)": "In at 2.19 Å (5 O), In at 2.23 Å (4 O), In at 2.46 Å (5 O)", "Bader_charge_e": -0.81}]}, "search": "42 relaxations at neighbouring places, 24 NEBs and 35 saddles, some of which may be the same", "hops": [{"hop": "F moves to another place", "its_move_Å": 3.11, "its_metals": {"kept": "In", "lost": "In2", "gained": "In2"}, "saddles_on_the_way": 2, "film's_change": {"furthest_move": "F by 3.11 Å", "move_over_0.5_Å": "1 F, 2 O, 2 Zn and 1 In", "bonds_made": "1 In–O, 1 Ga–O and 3 Zn–O"}, "saddle": {"its_unstable_mode_moves_most": "F", "its_anions": [{"atom": "F", "its_metals_(and_how_many_O_each_has)": "Zn at 2.07 Å (4 O), In at 2.15 Å (4 O)", "Bader_charge_e": -0.81}], "atoms_within_3.5_Å_of_the_moving_F_xyz": "F 0.00 0.00 0.00; Zn -0.80 1.20 -1.48; In 1.08 1.58 0.99; O 1.34 -1.66 1.42; O 0.34 2.60 -0.68; O -2.50 1.01 -0.51; O -1.65 -2.14 -0.80; In 0.59 -2.76 -0.13; O -0.36 -0.25 -2.84; In -2.81 -0.87 0.51; O 0.61 0.76 2.88; O 2.98 0.93 0.64; Ga -1.65 -1.50 -2.52", "imaginary_wavenumber_cm⁻¹": 69}, "end": {"it_is": "a fluoride ion", "its_anions": [{"atom": "F", "its_metals_(and_how_many_O_each_has)": "In at 2.16 Å (4 O), In at 2.33 Å (4 O), In at 2.44 Å (5 O)", "Bader_charge_e": -0.79}]}, "end_over_the_start_eV": {"r²SCAN": 0.37, "HSE06": 0.43, "DD-PBE0": 0.46, "HISS": 0.64, "HSE06, relaxed": 0.39}, "barrier_eV": {"r²SCAN": 0.58, "HSE06": 0.6, "DD-PBE0": 0.63, "HISS": 0.83, "HSE06, relaxed": 0.6}, "barrier's_range_across_methods": {"eV": 0.25, "percent_of_their_mean": 38}, "zero-point_change_eV": -0.07, "rates": {"100 °C": {"prefactor_THz": 69.0, "log10_of_the_rate_per_second": {"r²SCAN": 6.0, "HSE06": 5.7, "DD-PBE0": 5.3, "HISS": 2.6, "HSE06, relaxed": 5.7}, "range_in_decades": 3.4}, "250 °C": {"prefactor_THz": 50.0, "log10_of_the_rate_per_second": {"r²SCAN": 8.1, "HSE06": 7.9, "DD-PBE0": 7.6, "HISS": 5.7, "HSE06, relaxed": 7.9}, "range_in_decades": 2.4}, "400 °C": {"prefactor_THz": 44.0, "log10_of_the_rate_per_second": {"r²SCAN": 9.3, "HSE06": 9.1, "DD-PBE0": 8.9, "HISS": 7.4, "HSE06, relaxed": 9.1}, "range_in_decades": 1.9}}}, {"hop": "F moves to another place", "its_move_Å": 2.24, "its_metals": {"kept": "In", "lost": "In2", "gained": "Ga"}, "saddles_on_the_way": 2, "film's_change": {"furthest_move": "F by 2.24 Å", "move_over_0.5_Å": "1 F, 1 In, 2 O and 2 Zn", "bonds_broken": "1 In–O and 1 Zn–O", "bonds_made": "2 In–O and 2 Zn–O"}, "saddle": {"its_unstable_mode_moves_most": "F", "its_anions": [{"atom": "F", "its_metals_(and_how_many_O_each_has)": "In at 2.06 Å (5 O), Zn at 2.34 Å (4 O)", "Bader_charge_e": -0.8}], "atoms_within_3.5_Å_of_the_moving_F_xyz": "F 0.00 0.00 0.00; In -0.21 -1.66 -1.21; Zn -2.24 0.50 0.46; O -2.20 -0.94 -0.94; O 1.51 2.09 -0.47; O -1.22 1.93 1.33; O 1.48 -2.40 -0.17; Ga 1.50 1.26 -2.07; O 0.62 -0.27 -2.79; Ga 0.06 2.87 0.36; O 1.50 0.39 2.55; In 2.72 1.56 1.33; In -0.05 1.58 3.06", "imaginary_wavenumber_cm⁻¹": 68}, "end": {"it_is": "a fluoride ion", "its_anions": [{"atom": "F", "its_metals_(and_how_many_O_each_has)": "Ga at 2.03 Å (4 O), In at 2.16 Å (5 O)", "Bader_charge_e": -0.8}]}, "end_over_the_start_eV": {"r²SCAN": 0.38, "HSE06": 0.37, "DD-PBE0": 0.38, "HISS": 0.49, "HSE06, relaxed": 0.37}, "barrier_eV": {"r²SCAN": 0.59, "HSE06": 0.61, "DD-PBE0": 0.64, "HISS": 0.81, "HSE06, relaxed": 0.62}, "barrier's_range_across_methods": {"eV": 0.22, "percent_of_their_mean": 34}, "zero-point_change_eV": -0.05, "rates": {"100 °C": {"prefactor_THz": 10.0, "log10_of_the_rate_per_second": {"r²SCAN": 5.0, "HSE06": 4.8, "DD-PBE0": 4.4, "HISS": 2.0, "HSE06, relaxed": 4.7}, "range_in_decades": 3.0}, "250 °C": {"prefactor_THz": 8.2, "log10_of_the_rate_per_second": {"r²SCAN": 7.2, "HSE06": 7.0, "DD-PBE0": 6.8, "HISS": 5.1, "HSE06, relaxed": 7.0}, "range_in_decades": 2.1}, "400 °C": {"prefactor_THz": 7.4, "log10_of_the_rate_per_second": {"r²SCAN": 8.4, "HSE06": 8.3, "DD-PBE0": 8.1, "HISS": 6.8, "HSE06, relaxed": 8.3}, "range_in_decades": 1.7}}}], "barriers_of_the_other_hops_that_were_found,_in_r²SCAN_at_the_lower_cutoff_eV": [1.68, 1.92], "notes": ["While its hops were searched, it settled 0.21 eV under the first search's lowest form, in r²SCAN, and they start from there."]}], "note_on_the_runs": "A run of rough relaxations has up to four, with the time of all and the steps of the longest.", "run_times": ["rough r²SCAN relaxations of a search, in our DFT code, 12 runs (169 atoms): 173 to 1,475 s each on 4 vCPUs (AMD EPYC, Intel Xeon).", "rough r²SCAN bands, with their saddles and descents, in our DFT code, 24 runs (169 atoms): 365 to 6,533 s each on 4 vCPUs (AMD EPYC, AMD EPYC 9755, Intel Xeon).", "r²SCAN saddle search and single point, in our DFT code, 2 runs (169 atoms): 307 to 324 s each on 8 vCPUs (AMD EPYC).", "single points in HSE06, DD-PBE0, HISS, with the search for lower states, in our DFT code, 4 runs (169 atoms): 39 to 43 s each on one H100.", "HSE06 saddle search and single point, in our DFT code, 2 runs (169 atoms): 29 to 34 s each on one H100.", "r²SCAN relaxation and single point, in our DFT code, 2 runs (169 atoms): 199 to 217 s each on 8 vCPUs (AMD EPYC).", "HSE06 relaxation and single point, in our DFT code, 2 runs (169 atoms): 23 to 25 s each on one H100.", "the whole cell's rough r²SCAN force constants, by finite differences, in our DFT code, 3 runs (169 atoms): 198 to 200 s each on one H100."]}